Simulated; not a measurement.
{"series": "Paramagnetic pairs with Si on a site of C in 4H-SiC, at the charge 0", "what_changes": "its partner (a small v is a vacancy)", "about": "These values are gathered from the members' own records, and the series may have further members that aren't given here. A pair of members is compared in the methods that have both. The methods disagree on it if two put it in opposite orders, each by more than any stated margin, and it's otherwise too close to tell if one is within that margin. Signs are counted likewise. A percentage is null where the mean size is within the margin. Agreement between methods doesn't show that they're right.", "quantities": [{"quantity": "the principal hyperfine coupling of ¹³C, for the shell and along the axis where it's largest in HSE06, in MHz", "methods_and_checks": ["These are calculated by DFT in VASP, in HSE06, a dielectric-dependent PBE0, r²SCAN and PBEsol, all at HSE06's static structure, with no spin–orbit coupling. Even in the hybrids, a small isotropic part can be off by tens of per cent or more for that reason, as each record's tests on radicals show. Each cell has one k-point. For the same spin density a coupling goes as 1/S. Against measured couplings, HSE06's median error in size was 7% for nuclei other than transition-metal guests' own, which passed our check, and 39% for those, which missed it: d³ and d⁵ ions were too small, and the d⁷ and d⁸ ions of Co, Ni and Cu too large."], "members": [{"member": "Al_Si, S = 1/2", "note": "on the quasi-cubic site of C and the quasi-cubic site of Si", "HSE06": 34.8, "DD-PBE0": 33.0, "r²SCAN": 39.2, "PBEsol": 29.1}, {"member": "As_Si, S = 1/2", "note": "on the hexagonal site of C and the quasi-cubic site of Si; never the lowest charge. In PBEsol this coupling differs between the one k-point and a mesh by 11% of the larger.", "HSE06": 118.0, "DD-PBE0": 110.0, "r²SCAN": 127.0, "PBEsol": 88.8}, {"member": "B_C, S = 1/2", "note": "on the quasi-cubic site of C and the quasi-cubic site of C. In PBEsol this coupling differs between the one k-point and a mesh by 14% of the larger.", "HSE06": 32.3, "DD-PBE0": 30.5, "r²SCAN": 35.8, "PBEsol": 27.3}, {"member": "F_C, S = 1/2", "note": "on the quasi-cubic site of C and the quasi-cubic site of C. In PBEsol this coupling differs between the one k-point and a mesh by 11% of the larger.", "HSE06": 51.0, "DD-PBE0": 49.2, "r²SCAN": 57.4, "PBEsol": 45.7}, {"member": "F_i, S = 1/2", "note": "on the hexagonal site of C; never the lowest charge", "HSE06": 33.6, "DD-PBE0": 31.6, "r²SCAN": 38.1}, {"member": "Ga_Si, S = 1/2", "note": "on the hexagonal site of Si and the quasi-cubic site of C", "HSE06": 27.3, "DD-PBE0": 25.6, "r²SCAN": 32.5, "PBEsol": 22.3}, {"member": "H_i, S = 1/2", "note": "on the hexagonal site of C; never the lowest charge", "HSE06": 48.8, "DD-PBE0": 47.9, "r²SCAN": 51.3, "PBEsol": 46.7}, {"member": "N_C, S = 1/2", "note": "on the hexagonal site of C and the quasi-cubic site of C; never the lowest charge", "HSE06": 30.1, "DD-PBE0": 27.7, "r²SCAN": 34.9, "PBEsol": 21.5}, {"member": "Sc_Si, S = 1/2", "note": "on the quasi-cubic site of C and the quasi-cubic site of Si", "HSE06": 19.4, "DD-PBE0": 18.6, "r²SCAN": 22.1, "PBEsol": 17.1}, {"member": "V_Si, S = 1/2", "note": "on the quasi-cubic site of C and the quasi-cubic site of Si; averaged over more symmetry than its spin has in this cell", "HSE06": -22.4, "DD-PBE0": -18.3, "r²SCAN": -22.9, "PBEsol": -13.6}]}, {"quantity": "the principal hyperfine coupling of ²⁹Si, for the shell and along the axis where it's largest in HSE06, in MHz", "methods_and_checks": ["These are calculated by DFT in VASP, in HSE06, a dielectric-dependent PBE0, r²SCAN and PBEsol, all at HSE06's static structure, with no spin–orbit coupling. Even in the hybrids, a small isotropic part can be off by tens of per cent or more for that reason, as each record's tests on radicals show. Each cell has one k-point. For the same spin density a coupling goes as 1/S. Against measured couplings, HSE06's median error in size was 7% for nuclei other than transition-metal guests' own, which passed our check, and 39% for those, which missed it: d³ and d⁵ ions were too small, and the d⁷ and d⁸ ions of Co, Ni and Cu too large."], "members": [{"member": "Al_Si, S = 1/2", "note": "on the quasi-cubic site of C and the quasi-cubic site of Si", "HSE06": -260.0, "DD-PBE0": -245.0, "r²SCAN": -265.0, "PBEsol": -226.0}, {"member": "As_Si, S = 1/2", "note": "on the hexagonal site of C and the quasi-cubic site of Si; never the lowest charge. In PBEsol this coupling differs between the one k-point and a mesh by 39% of the larger.", "HSE06": -26.8, "DD-PBE0": -26.3, "r²SCAN": -23.9, "PBEsol": -24.6}, {"member": "B_C, S = 1/2", "note": "on the quasi-cubic site of C and the quasi-cubic site of C", "HSE06": -110.0, "DD-PBE0": -105.0, "r²SCAN": -106.0, "PBEsol": -95.7}, {"member": "F_C, S = 1/2", "note": "on the quasi-cubic site of C and the quasi-cubic site of C", "HSE06": -530.0, "DD-PBE0": -497.0, "r²SCAN": -571.0, "PBEsol": -414.0}, {"member": "F_i, S = 1/2", "note": "on the hexagonal site of C; never the lowest charge", "HSE06": -172.0, "DD-PBE0": -163.0, "r²SCAN": -181.0, "PBEsol": -149.0}, {"member": "Ga_Si, S = 1/2", "note": "on the hexagonal site of Si and the quasi-cubic site of C", "HSE06": -155.0, "DD-PBE0": -147.0, "r²SCAN": -166.0, "PBEsol": -138.0}, {"member": "H_i, S = 1/2", "note": "on the hexagonal site of C; never the lowest charge", "HSE06": -186.0, "DD-PBE0": -178.0, "r²SCAN": -192.0, "PBEsol": -165.0}, {"member": "N_C, S = 1/2", "note": "on the hexagonal site of C and the quasi-cubic site of C; never the lowest charge. In PBEsol this coupling differs between the one k-point and a mesh by 20% of the larger.", "HSE06": -142.0, "DD-PBE0": -131.0, "r²SCAN": -152.0, "PBEsol": -106.0}, {"member": "Sc_Si, S = 1/2", "note": "on the quasi-cubic site of C and the quasi-cubic site of Si", "HSE06": -266.0, "DD-PBE0": -251.0, "r²SCAN": -279.0, "PBEsol": -231.0}, {"member": "V_Si, S = 1/2", "note": "on the quasi-cubic site of C and the quasi-cubic site of Si; averaged over more symmetry than its spin has in this cell", "HSE06": 50.6, "DD-PBE0": 41.5, "r²SCAN": 40.5, "PBEsol": 32.1}], "agreement": {"margin": 1.0, "all methods": {"on_each_member's_sign": {"agree": 10, "disagree": 0}, "on_each_pair's_order": {"agree": 45, "disagree": 0}}, "DD-PBE0 against HSE06": {"on_each_member's_sign": {"agree": 10, "disagree": 0}, "on_each_pair's_order": {"agree": 45, "disagree": 0}, "mean_difference": 9.54, "mean_absolute_difference_as_percent_of_the_mean_size": 6.0, "mean_absolute_difference_in_changes_between_members_as_percent_of_their_mean_size": 6.9}, "r²SCAN against HSE06": {"on_each_member's_sign": {"agree": 10, "disagree": 0}, "on_each_pair's_order": {"agree": 45, "disagree": 0}, "mean_difference": -9.82, "mean_absolute_difference_as_percent_of_the_mean_size": 5.9, "mean_absolute_difference_in_changes_between_members_as_percent_of_their_mean_size": 7.2}, "PBEsol against HSE06": {"on_each_member's_sign": {"agree": 10, "disagree": 0}, "on_each_pair's_order": {"agree": 45, "disagree": 0}, "mean_difference": 28.0, "mean_absolute_difference_as_percent_of_the_mean_size": 16.7, "mean_absolute_difference_in_changes_between_members_as_percent_of_their_mean_size": 20.6}}}]}